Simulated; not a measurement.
{"subject": "Diffusion of C in place of Si, with one Si vacancy, along the (114)[1-10] symmetric tilt boundary of WSi2 (C11b)", "series": ["Vacancies, alone or with a guest, diffusing along the (114)[1-10] symmetric tilt boundary of WSi2 (C11b), in which the moving element changes", "Diffusion of C in place of Si, with one Si vacancy, along grain boundaries of WSi2 (C11b), in which the boundary changes"], "method": "Plane-wave PAW r²SCAN, at a cutoff of 390 eV, with no spin–orbit coupling, zero-point energy, tunnelling or entropy. The periodic cell has 144 sites and one defect, 9.1 Å from its images. Its size is fixed, as are the atoms at its second boundary, 12.0 Å away. The perfect crystal's cell has 81 sites, and meshes that are about as dense. The perfect crystal's lowest form was also relaxed in r²SCAN in a cell of 432 sites. That changes its lowest energy by -0.51 eV in r²SCAN, -0.44 eV in PBEsol and -0.43 eV in RPBE, and the segregation energies count from there. The perfect crystal's barriers are still the smaller cell's. A learned potential proposed the defect's forms and the hops between them, some of several atoms at once, within about 4.5 Å of the boundary. An optimiser of ours then relaxed on r²SCAN's forces the forms that might be lowest, and the forms and saddles of the lowest routes, aiming at 0.03 eV/Å, on 4 k-points and with a Gaussian smearing of 0.25 eV. Those runs had no spin. It passed by those of the host's hops that the potential, corrected by the case's DFT results, put about 0.3 eV or more under their route's top. Hops in which atoms pass from site to site in a ring round the cell, or that take an antisite about half its width from the rest of the defect, were left out. Each relaxed hop was traced from end to end, in steps that move no atom by more than about 1 Å, so a short one may have no points but its ends and its top. No frequencies were calculated. Each energy is a single point on 29 k-points, with a search for lower electronic states, extrapolated from a smearing of 0.15 eV. There the program solves a few k-points and interpolates to the rest, and the search's trials take a coarser mesh. The other methods are such single points on r²SCAN's deciding structures, on 29 k-points, scaled to their own volume of WSi2: PBEsol (390 eV, lengths × 0.9988) and RPBE (390 eV, lengths × 1.011). Lengths, charges and moments are r²SCAN's. A route is a chain of hops that carries C on without end, at least partly along the named direction, and its migration barrier is its highest point over that defect's lowest form. A guest and its vacancy or extra atom travel together, within about half the cell's width, so routes on which they part are left out. Of the host's atoms only Si was sent from site to site, so forms and routes with antisites weren't sought, though any that turned up count. They could raise or lower the barrier. Each migration barrier counts from the lowest state in its own cell, so where the boundary binds the mover it can have a higher one than the crystal and still carry more.", "known_errors": "In random cases without a gap, a second search, twice as hard and on another potential, changed the easiest direction's value by 0.03 eV on average (2% of the mean value), and by over 0.1 eV in 4 of 32, and the other direction's by 0.02 eV on average (1% of the mean value), and by over 0.1 eV in 3 of 32. In tests, mostly of metals' grain boundaries, a new search in a cell of about twice the area changed the easiest direction's value by 0.15 eV on average (8% of the mean value), and by over 0.1 eV in 7 of 12, and the other direction's by 0.13 eV on average (6% of the mean value), and by over 0.1 eV in 3 of 11. One ordered boundary or interface at 0 K isn't a real one, which is more disordered and has many routes. In MoSi2 and WSi2 a defect's energy can converge slowly with the cell's size. So a weak binding's sign may differ at a lower coverage. ", "lab_check": "Too few measurements could be compared to pass or fail our migration barriers in conducting compounds. The mean error of r²SCAN was 1.56 eV for 3 loosely measured activation energies of guests in films of TiN (205% of their size, with all of ours too high). Such measurements disagree widely, and a film may have open gaps between its grains.", "clean_boundary": {"method": "r²SCAN", "crystal": "C11b", "disorientation_deg": 81.48, "energy_J_m2": 2.038, "excess_volume_A": 0.17, "work_of_separation_J_m2": 3.56, "roomiest_hole_radius_A": 2.04, "roomiest_hole_radius_in_the_bulk_A": 1.74, "repeat_in_coincidence_cells": 1, "found_by": "A search of 1,028 trials on interatomic potentials, ranked by the learned PET-MAD, varied the grains' slide, the boundary's number of atoms and its repeat, at the crystal's composition. r²SCAN relaxed the lowest candidates, and this is the lowest of those that ended soundly, or the simplest that ties with it. Another form lies within 3% of its energy."}, "in_the_perfect_crystal": [{"defect": "C in place of Si, with one Si vacancy", "searched": {"PET-MAD": {"starts": 42, "forms": 17, "paths": 288}, "r²SCAN": {"forms": 5, "paths": 4, "further_tops_looked_at": 19}}, "forms": [{"form": "A", "C": {"neighbours_A": {"W": [2.21, 2.21, 2.21, 2.21]}, "next_atom_beyond_those_A": 3.35, "Voronoi_volume_A3": 15.2, "from_the_nearest_Si_site_A": 1.29, "Bader_charge_e": -1.15}, "emptiest_Si_site_before_it_was_emptied": {"neighbours_A": {"Si": [2.58, 2.63, 2.63, 2.63, 2.63, 3.21, 3.21, 3.21, 3.21], "W": [2.61, 2.61, 2.61, 2.61, 2.61]}, "next_atom_beyond_those_A": 4.12, "Voronoi_volume_A3": 13.4}, "nearest_atom_to_that_site_now_A": 1.29, "C_to_that_A": 1.29, "over_the_lowest_form_eV": {"r²SCAN": 0.0}}, {"form": "B", "C": {"neighbours_A": {"Si": [1.87, 1.87]}, "next_atom_beyond_those_A": 2.41, "Voronoi_volume_A3": 14.2, "from_the_nearest_Si_site_A": 1.69, "Bader_charge_e": -2.07}, "emptiest_Si_site_before_it_was_emptied": {"neighbours_A": {"Si": [2.58, 2.63, 2.63, 2.63, 2.63, 3.21, 3.21, 3.21, 3.21], "W": [2.61, 2.61, 2.61, 2.61, 2.61]}, "next_atom_beyond_those_A": 4.12, "Voronoi_volume_A3": 13.4}, "nearest_atom_to_that_site_now_A": 1.7, "C_to_that_A": 1.7, "over_the_lowest_form_eV": {"r²SCAN": 0.49}}, {"form": "C", "C": {"neighbours_A": {"Si": [1.93, 1.93]}, "next_atom_beyond_those_A": 2.43, "Voronoi_volume_A3": 14.5, "from_the_nearest_Si_site_A": 1.65, "Bader_charge_e": -1.95}, "emptiest_Si_site_before_it_was_emptied": {"neighbours_A": {"Si": [2.58, 2.63, 2.63, 2.63, 2.63, 3.21, 3.21, 3.21, 3.21], "W": [2.61, 2.61, 2.61, 2.61, 2.61]}, "next_atom_beyond_those_A": 4.12, "Voronoi_volume_A3": 13.4}, "nearest_atom_to_that_site_now_A": 1.65, "C_to_that_A": 1.65, "over_the_lowest_form_eV": {"r²SCAN": 0.6}}, {"form": "D", "C": {"neighbours_A": {"Si": [2.17], "W": [2.32, 2.37, 2.38, 2.38]}, "next_atom_beyond_those_A": 2.79, "Voronoi_volume_A3": 13.5, "from_the_nearest_Si_site_A": 0.46, "Bader_charge_e": -1.24}, "emptiest_Si_site_before_it_was_emptied": {"neighbours_A": {"Si": [2.58, 2.63, 2.63, 2.63, 2.63, 3.21, 3.21, 3.21, 3.21], "W": [2.61, 2.61, 2.61, 2.61, 2.61]}, "next_atom_beyond_those_A": 4.12, "Voronoi_volume_A3": 13.4}, "nearest_atom_to_that_site_now_A": 2.45, "C_to_that_A": 2.87, "over_the_lowest_form_eV": {"r²SCAN": 1.43}}], "main_hops": [{"hop": 1, "between_forms": ["D", "C"], "atoms_that_move_A": [["C", 1.87]], "C_at_the_top": {"neighbours_A": {"W": [2.2, 2.52, 2.54, 2.74, 2.86], "Si": [2.48, 2.6, 2.62, 2.93, 2.94, 2.95]}, "next_atom_beyond_those_A": 3.41, "Voronoi_volume_A3": 14.3, "Bader_charge_e": -1.01}, "top_over_its_two_ends_eV": {"r²SCAN": [0.07, 0.91]}, "top_over_the_lowest_form_eV": {"r²SCAN": 1.51}}, {"hop": 2, "between_forms": ["C", "B"], "atoms_that_move_A": [["Si", 2.72]], "Si_at_the_top": {"neighbours_A": {"C": [1.92], "Si": [2.29, 2.41], "W": [2.4, 2.42, 2.59]}, "next_atom_beyond_those_A": 3.1, "Voronoi_volume_A3": 13.7, "Bader_charge_e": 0.47}, "top_over_its_two_ends_eV": {"r²SCAN": [1.13, 1.24]}, "top_over_the_lowest_form_eV": {"r²SCAN": 1.73}}], "lowest_route_in_any_direction": {"hops_in_a_repeat": 8, "repeat_A": 4.54, "highest_hop": 2, "migration_barrier_eV": {"r²SCAN": 1.73, "PBEsol": 1.92, "RPBE": 1.78}}}], "at_the_boundary": [{"defect": "C in place of Si, with one Si vacancy", "searched": {"PET-MAD": {"starts": 292, "forms": 362, "paths": 682}, "r²SCAN": {"forms": 47, "paths": 24, "further_tops_looked_at": 24}}, "forms": [{"form": "A", "C": {"height_A": 0.63, "neighbours_A": {"Si": [1.82], "W": [2.03, 2.04, 2.23]}, "next_atom_beyond_those_A": 2.85, "Voronoi_volume_A3": 12.2, "from_the_nearest_Si_site_A": 0.82, "Bader_charge_e": -1.71}, "emptiest_Si_site_before_it_was_emptied": {"height_A": 0.21, "neighbours_A": {"Si": [2.33, 2.33, 2.53, 2.56, 2.79, 3.0], "W": [2.45, 2.55, 2.67, 2.94]}, "next_atom_beyond_those_A": 3.39, "Voronoi_volume_A3": 13.5}, "nearest_atom_to_that_site_now_A": 2.02, "C_to_that_A": 2.51, "host_atoms_well_off_their_sites": 1, "over_the_lowest_form_eV": {"r²SCAN": 0.0}}, {"form": "B", "C": {"height_A": 0.47, "neighbours_A": {"Si": [1.79], "W": [2.03, 2.03, 2.2]}, "next_atom_beyond_those_A": 2.84, "Voronoi_volume_A3": 12.1, "from_the_nearest_Si_site_A": 1.44, "Bader_charge_e": -1.73}, "emptiest_Si_site_before_it_was_emptied": {"height_A": 0.21, "neighbours_A": {"Si": [2.33, 2.33, 2.53, 2.56, 2.79, 3.0], "W": [2.45, 2.55, 2.67, 2.94]}, "next_atom_beyond_those_A": 3.39, "Voronoi_volume_A3": 13.5}, "nearest_atom_to_that_site_now_A": 1.55, "C_to_that_A": 5.01, "host_atoms_well_off_their_sites": 1, "over_the_lowest_form_eV": {"r²SCAN": 0.05}}, {"form": "C", "C": {"height_A": 0.62, "neighbours_A": {"Si": [1.81], "W": [2.03, 2.05, 2.22]}, "next_atom_beyond_those_A": 2.82, "Voronoi_volume_A3": 12.1, "from_the_nearest_Si_site_A": 0.8, "Bader_charge_e": -1.69}, "emptiest_Si_site_before_it_was_emptied": {"height_A": 0.21, "neighbours_A": {"Si": [2.33, 2.33, 2.53, 2.56, 2.79, 3.0], "W": [2.45, 2.55, 2.67, 2.94]}, "next_atom_beyond_those_A": 3.39, "Voronoi_volume_A3": 13.5}, "nearest_atom_to_that_site_now_A": 1.55, "C_to_that_A": 2.55, "host_atoms_well_off_their_sites": 2, "over_the_lowest_form_eV": {"r²SCAN": 0.09}}, {"form": "D", "C": {"height_A": 0.54, "neighbours_A": {"Si": [1.92, 1.96, 1.99], "W": [2.13, 2.18]}, "next_atom_beyond_those_A": 2.69, "Voronoi_volume_A3": 10.6, "from_the_nearest_Si_site_A": 1.93, "Bader_charge_e": -2.38}, "emptiest_Si_site_before_it_was_emptied": {"height_A": 0.21, "neighbours_A": {"Si": [2.33, 2.33, 2.53, 2.56, 2.79, 3.0], "W": [2.45, 2.55, 2.67, 2.94]}, "next_atom_beyond_those_A": 3.39, "Voronoi_volume_A3": 13.5}, "nearest_atom_to_that_site_now_A": 2.05, "C_to_that_A": 2.64, "over_the_lowest_form_eV": {"r²SCAN": 0.91}}, {"form": "E", "C": {"height_A": 0.53, "neighbours_A": {"Si": [1.92, 1.97, 1.99], "W": [2.12, 2.35]}, "next_atom_beyond_those_A": 2.91, "Voronoi_volume_A3": 10.9, "from_the_nearest_Si_site_A": 1.81, "Bader_charge_e": -2.27}, "emptiest_Si_site_before_it_was_emptied": {"height_A": 0.21, "neighbours_A": {"Si": [2.33, 2.33, 2.53, 2.56, 2.79, 3.0], "W": [2.45, 2.55, 2.67, 2.94]}, "next_atom_beyond_those_A": 3.39, "Voronoi_volume_A3": 13.5}, "nearest_atom_to_that_site_now_A": 1.74, "C_to_that_A": 1.98, "host_atoms_well_off_their_sites": 3, "over_the_lowest_form_eV": {"r²SCAN": 1.06}}, {"form": "F", "C": {"height_A": 0.57, "neighbours_A": {"Si": [1.83, 2.09], "W": [2.2, 2.26, 2.35]}, "next_atom_beyond_those_A": 2.57, "Voronoi_volume_A3": 10.9, "from_the_nearest_Si_site_A": 1.77, "Bader_charge_e": -1.89}, "emptiest_Si_site_before_it_was_emptied": {"height_A": 0.21, "neighbours_A": {"Si": [2.33, 2.33, 2.53, 2.56, 2.79, 3.0], "W": [2.45, 2.55, 2.67, 2.94]}, "next_atom_beyond_those_A": 3.39, "Voronoi_volume_A3": 13.5}, "nearest_atom_to_that_site_now_A": 1.73, "C_to_that_A": 1.81, "host_atoms_well_off_their_sites": 2, "over_the_lowest_form_eV": {"r²SCAN": 1.24}}, {"form": "G", "C": {"height_A": 1.03, "neighbours_A": {"Si": [2.12, 2.26, 2.3], "W": [2.17, 2.23, 2.33]}, "next_atom_beyond_those_A": 2.71, "Voronoi_volume_A3": 11.3, "from_the_nearest_Si_site_A": 0.74, "Bader_charge_e": -1.4}, "emptiest_Si_site_before_it_was_emptied": {"height_A": 0.21, "neighbours_A": {"Si": [2.33, 2.33, 2.53, 2.56, 2.79, 3.0], "W": [2.45, 2.55, 2.67, 2.94]}, "next_atom_beyond_those_A": 3.39, "Voronoi_volume_A3": 13.5}, "nearest_atom_to_that_site_now_A": 2.02, "C_to_that_A": 4.38, "over_the_lowest_form_eV": {"r²SCAN": 1.66}}, {"form": "H", "C": {"height_A": 0.66, "neighbours_A": {"Si": [1.82], "W": [2.02, 2.09, 2.2]}, "next_atom_beyond_those_A": 2.72, "Voronoi_volume_A3": 11.6, "from_the_nearest_Si_site_A": 0.73, "Bader_charge_e": -1.68}, "emptiest_Si_site_before_it_was_emptied": {"height_A": 3.08, "neighbours_A": {"Si": [2.55, 2.63, 2.63, 2.63, 2.63, 3.08, 3.19, 3.2, 3.21], "W": [2.57, 2.61, 2.62, 2.65, 2.65]}, "next_atom_beyond_those_A": 4.09, "Voronoi_volume_A3": 13.4}, "nearest_atom_to_that_site_now_A": 2.38, "C_to_that_A": 4.79, "host_atoms_well_off_their_sites": 1, "over_the_lowest_form_eV": {"r²SCAN": 1.92}}, {"form": "I", "C": {"height_A": 0.62, "neighbours_A": {"Si": [1.81], "W": [2.03, 2.08, 2.2]}, "next_atom_beyond_those_A": 2.74, "Voronoi_volume_A3": 11.5, "from_the_nearest_Si_site_A": 0.72, "Bader_charge_e": -1.69}, "emptiest_Si_site_before_it_was_emptied": {"height_A": 4.1, "neighbours_A": {"Si": [2.54, 2.59, 2.59, 2.63, 2.63, 3.19, 3.19, 3.2, 3.27], "W": [2.58, 2.61, 2.61, 2.61, 2.64]}, "next_atom_beyond_those_A": 4.07, "Voronoi_volume_A3": 13.3}, "nearest_atom_to_that_site_now_A": 2.06, "C_to_that_A": 4.42, "host_atoms_well_off_their_sites": 1, "over_the_lowest_form_eV": {"r²SCAN": 2.14}}], "main_hops": [{"hop": 1, "between_forms": ["one that isn't listed", "one that isn't listed"], "atoms_that_move_A": [["C", 1.7]], "C_at_the_top": {"height_A": 0.05, "neighbours_A": {"Si": [1.89, 1.93]}, "next_atom_beyond_those_A": 2.2, "Voronoi_volume_A3": 11.5, "Bader_charge_e": -1.93}, "top_over_the_lowest_form_eV": {"r²SCAN": 1.54}}, {"hop": 2, "between_forms": ["E", "F"], "atoms_that_move_A": [["Si", 1.93], ["C", 1.32], ["Si", 1.1]], "C_at_the_top": {"height_A": 0.53, "neighbours_A": {"Si": [1.88, 1.94, 2.18], "W": [2.09, 2.2]}, "next_atom_beyond_those_A": 2.83, "Voronoi_volume_A3": 10.7, "Bader_charge_e": -2.12}, "top_over_its_two_ends_eV": {"r²SCAN": [0.54, 0.36]}, "top_over_the_lowest_form_eV": {"r²SCAN": 1.6}}, {"hop": 3, "between_forms": ["D", "G"], "atoms_that_move_A": [["C", 2.3]], "C_at_the_top": {"height_A": 0.28, "neighbours_A": {"Si": [1.85, 1.88]}, "next_atom_beyond_those_A": 2.31, "Voronoi_volume_A3": 11.7, "Bader_charge_e": -2.03}, "top_over_its_two_ends_eV": {"r²SCAN": [1.37, 0.62]}, "top_over_the_lowest_form_eV": {"r²SCAN": 2.28}}, {"hop": 4, "between_forms": ["H", "I"], "atoms_that_move_A": [["Si", 2.47]], "Si_at_the_top": {"height_A": 3.73, "neighbours_A": {"Si": [2.4, 2.42, 2.67, 2.91], "W": [2.41, 2.49, 2.84]}, "next_atom_beyond_those_A": 3.04, "Voronoi_volume_A3": 16.4, "Bader_charge_e": -0.05}, "top_over_its_two_ends_eV": {"r²SCAN": [0.73, 0.51]}, "top_over_the_lowest_form_eV": {"r²SCAN": 2.65}}], "lowest_route_along_[1-10]": {"hops_in_a_repeat": 11, "repeat_A": {"[1-10]": 4.54, "[22-1]": 0.0}, "highest_hop": 2, "migration_barrier_eV": {"r²SCAN": 1.6, "PBEsol": 1.55, "RPBE": 1.58}}, "lowest_route_along_[22-1]": {"hops_in_a_repeat": 19, "repeat_A": {"[1-10]": 2.27, "[22-1]": 5.99}, "highest_hop": 4, "migration_barrier_eV": {"r²SCAN": 2.65, "PBEsol": 2.71, "RPBE": 2.51}}}], "result": {"in the perfect crystal": {"migration_barrier_eV": {"r²SCAN": 1.73, "PBEsol": 1.92, "RPBE": 1.78}}, "along [1-10]": {"migration_barrier_eV": {"r²SCAN": 1.6, "PBEsol": 1.55, "RPBE": 1.58}}, "along [22-1]": {"migration_barrier_eV": {"r²SCAN": 2.65, "PBEsol": 2.71, "RPBE": 2.51}}, "segregation_energy_eV_negative_if_bound": {"r²SCAN": -3.18, "PBEsol": -3.19, "RPBE": -2.97}, "easiest_top_over_the_lowest_state_in_the_perfect_crystal_eV": {"r²SCAN": -1.58, "PBEsol": -1.64, "RPBE": -1.39}, "easiest_direction_less_the_perfect_crystal_eV": {"r²SCAN": -0.13, "PBEsol": -0.38, "RPBE": -0.21}, "agreement": "The methods agree on the sign. In r²SCAN, PBEsol and RPBE the migration barrier is lower along the boundary. They span 0.25 eV, or 66% of the largest.", "with_the_segregation_energy_counted": {"about": "That difference plus the segregation energy is the change in the activation energy of the flux that this defect carries, while it's dilute and in equilibrium with the perfect crystal. A strongly bound one soon fills its sites, and then gains less. Another defect may carry more.", "easiest_direction_less_the_perfect_crystal_eV": {"r²SCAN": -3.31, "PBEsol": -3.56, "RPBE": -3.18}, "agreement": "The methods agree on the sign. In r²SCAN, PBEsol and RPBE that flux has a lower activation energy along the boundary. They span 0.38 eV, or 11% of the largest."}, "log10_rates": {"about": "The common logarithm of (kT/h) exp(−E/kT), per second, with that migration barrier as E. The prefactor is assumed, and entropies and correlation are left out, so it may be off by a few powers of ten. It's for a defect that is already there.", "at_100_C": {"easiest direction": {"r²SCAN": -8.7, "PBEsol": -8.0, "RPBE": -8.4, "spread": 0.7}, "perfect crystal": {"r²SCAN": -10.5, "PBEsol": -13.0, "RPBE": -11.2, "spread": 2.5}}, "at_400_C": {"easiest direction": {"r²SCAN": 1.2, "PBEsol": 1.5, "RPBE": 1.3, "spread": 0.3}, "perfect crystal": {"r²SCAN": 0.2, "PBEsol": -1.2, "RPBE": -0.2, "spread": 1.4}}}}, "structures": {"of": "C in place of Si, with one Si vacancy, at the boundary, relaxed in r²SCAN", "cell_A": [[6.8128, -5.9878, 0.0], [6.8128, 5.9878, 0.0], [0.0, 0.0, 24.0096]], "boundary_at_z_A": 12.0, "symbols": "W W W W W W Si Si Si Si Si Si Si Si Si Si Si Si Si Si Si Si Si Si W W W W W W W W W W W W W W W W W W W W W W W W W W W W W W W W W W W W W W W W W W Si Si Si Si Si Si Si Si Si Si Si Si Si Si Si Si Si Si Si Si Si Si Si Si Si Si Si Si Si Si Si Si Si Si Si Si Si Si Si Si Si Si Si Si Si Si Si Si Si Si Si Si Si Si Si Si Si Si Si Si Si Si Si Si Si Si Si Si Si Si Si Si Si Si Si Si C", "lowest_form_A": [[0.14, 4.98, 0.59], [4.12, 0.9, 22.95], [4.68, 4.98, 0.59], [8.66, 0.9, 22.95], [9.22, 4.98, 0.59], [13.2, 0.9, 22.95], [0.85, 2.56, 0.21], [2.73, 1.5, 1.09], [2.54, 4.21, 1.71], [1.9, 0.11, 22.13], [-0.33, 3.46, 22.42], [2.28, 4.47, 23.36], [5.39, 2.56, 0.21], [7.27, 1.5, 1.09], [7.08, 4.21, 1.71], [6.44, 0.11, 22.13], [4.22, 3.46, 22.42], [6.82, 4.47, 23.36], [9.93, 2.56, 0.21], [11.82, 1.5, 1.09], [11.62, 4.21, 1.71], [10.98, 0.11, 22.13], [8.76, 3.46, 22.42], [11.36, 4.47, 23.36], [0.36, 0.75, 2.12], [2.55, 2.48, 3.58], [0.27, 4.2, 5.07], [-2.02, 5.93, 6.53], [2.48, 1.66, 8.06], [0.18, 3.38, 9.53], [-2.12, 5.15, 10.93], [2.23, 0.88, 12.58], [2.06, 5.26, 14.13], [-0.22, 3.45, 15.64], [2.03, 1.77, 17.04], [4.27, 0.06, 18.54], [-0.3, 4.34, 20.04], [1.99, 2.63, 21.49], [4.9, 0.75, 2.12], [7.09, 2.48, 3.58], [4.81, 4.2, 5.07], [2.52, 5.93, 6.56], [7.04, 1.65, 8.04], [4.74, 3.37, 9.51], [2.45, 5.15, 11.03], [6.7, 0.84, 12.56], [6.56, 5.18, 14.08], [4.32, 3.47, 15.57], [6.56, 1.77, 17.05], [8.82, 0.06, 18.54], [4.24, 4.34, 20.03], [6.53, 2.64, 21.5], [9.44, 0.75, 2.12], [11.64, 2.48, 3.58], [9.36, 4.2, 5.06], [7.05, 5.93, 6.56], [11.58, 1.66, 8.07], [9.27, 3.36, 9.44], [7.07, 5.13, 11.02], [11.32, 0.89, 12.58], [11.18, 5.21, 14.08], [8.86, 3.5, 15.53], [11.1, 1.78, 17.04], [13.35, 0.06, 18.52], [8.78, 4.34, 20.03], [11.07, 2.63, 21.49], [0.26, 3.31, 2.6], [0.31, 5.9, 3.08], [2.55, 5.06, 4.12], [0.27, 1.63, 4.57], [2.52, 0.78, 5.59], [2.52, 3.36, 6.07], [0.23, 2.51, 7.08], [0.23, 5.08, 7.55], [2.47, 4.23, 8.59], [0.2, 0.82, 9.03], [0.17, 5.9, 10.05], [2.4, 2.62, 10.6], [0.04, 1.67, 11.41], [0.59, 4.12, 12.35], [-0.14, 1.75, 13.71], [2.04, 2.7, 14.49], [2.0, 0.04, 15.05], [-0.24, 0.9, 16.09], [2.03, 4.34, 16.54], [-0.26, 5.2, 17.56], [-0.26, 2.64, 18.02], [1.99, 3.48, 19.05], [1.98, 0.9, 19.53], [-0.29, 1.75, 20.51], [1.94, 5.21, 20.97], [4.81, 3.31, 2.6], [4.85, 5.9, 3.09], [7.09, 5.07, 4.12], [4.81, 1.63, 4.56], [7.07, 0.78, 5.57], [7.07, 3.36, 6.05], [4.78, 2.53, 7.08], [4.77, 5.09, 7.57], [7.02, 4.25, 8.56], [4.76, 0.81, 8.97], [4.75, 5.9, 10.12], [7.09, 2.52, 10.42], [4.47, 1.59, 11.34], [5.98, 3.31, 12.3], [4.11, 4.45, 13.01], [4.32, 1.73, 13.72], [6.64, 2.61, 14.6], [6.62, -0.0, 15.07], [4.31, 0.9, 16.1], [6.57, 4.33, 16.54], [4.28, 5.2, 17.55], [4.28, 2.63, 18.03], [6.53, 3.48, 19.05], [6.53, 0.9, 19.54], [4.25, 1.75, 20.51], [6.48, 5.21, 20.97], [9.35, 3.31, 2.6], [9.39, 5.9, 3.08], [11.64, 5.06, 4.11], [9.36, 1.62, 4.56], [11.61, 0.78, 5.59], [11.61, 3.35, 6.06], [9.32, 2.51, 7.06], [9.31, 5.09, 7.54], [11.55, 4.23, 8.53], [9.31, 0.79, 9.01], [9.25, 5.9, 10.06], [9.21, 1.71, 11.38], [11.47, 2.61, 10.6], [8.89, 4.41, 12.93], [8.97, 1.78, 13.65], [11.21, 2.68, 14.49], [11.14, 0.05, 15.06], [8.85, 0.92, 16.09], [11.12, 4.34, 16.52], [8.83, 5.2, 17.55], [8.82, 2.64, 18.02], [11.07, 3.48, 19.05], [11.07, 0.91, 19.53], [8.79, 1.76, 20.51], [11.02, 5.21, 20.98], [-1.07, 4.81, 12.63]], "top_of_the_easiest_route_A": [[0.14, 4.98, 0.59], [4.12, 0.9, 22.95], [4.68, 4.98, 0.59], [8.66, 0.9, 22.95], [9.22, 4.98, 0.59], [13.2, 0.9, 22.95], [0.85, 2.56, 0.21], [2.73, 1.5, 1.09], [2.54, 4.21, 1.71], [1.9, 0.11, 22.13], [-0.33, 3.46, 22.42], [2.28, 4.47, 23.36], [5.39, 2.56, 0.21], [7.27, 1.5, 1.09], [7.08, 4.21, 1.71], [6.44, 0.11, 22.13], [4.22, 3.46, 22.42], [6.82, 4.47, 23.36], [9.93, 2.56, 0.21], [11.82, 1.5, 1.09], [11.62, 4.21, 1.71], [10.98, 0.11, 22.13], [8.76, 3.46, 22.42], [11.36, 4.47, 23.36], [0.37, 0.75, 2.12], [2.57, 2.47, 3.58], [0.3, 4.19, 5.08], [-1.99, 5.92, 6.56], [2.53, 1.64, 8.06], [0.26, 3.4, 9.52], [-1.9, 5.07, 10.97], [2.32, 0.89, 12.5], [1.97, 5.31, 14.14], [-0.3, 3.53, 15.57], [1.98, 1.76, 17.09], [4.25, 0.07, 18.52], [-0.32, 4.35, 20.04], [1.98, 2.64, 21.5], [4.91, 0.75, 2.13], [7.11, 2.47, 3.59], [4.84, 4.19, 5.08], [2.56, 5.92, 6.56], [7.08, 1.65, 8.07], [4.77, 3.36, 9.52], [2.59, 5.07, 11.02], [6.78, 0.87, 12.57], [6.53, 5.26, 14.08], [4.31, 3.48, 15.56], [6.53, 1.8, 17.05], [8.79, 0.06, 18.53], [4.22, 4.35, 20.03], [6.52, 2.64, 21.5], [9.46, 0.75, 2.12], [11.66, 2.47, 3.58], [9.38, 4.19, 5.08], [7.09, 5.91, 6.56], [11.64, 1.65, 8.05], [9.33, 3.35, 9.53], [7.01, 5.14, 11.02], [11.3, 0.91, 12.53], [11.08, 5.18, 14.07], [8.84, 3.5, 15.57], [11.08, 1.78, 17.05], [13.32, 0.07, 18.53], [8.77, 4.35, 20.03], [11.06, 2.64, 21.5], [0.28, 3.31, 2.6], [0.32, 5.9, 3.09], [2.58, 5.06, 4.12], [0.3, 1.62, 4.56], [2.56, 0.77, 5.59], [2.56, 3.35, 6.06], [0.28, 2.47, 7.04], [0.28, 5.08, 7.54], [2.52, 4.22, 8.56], [0.27, 0.8, 9.06], [0.3, 5.95, 10.09], [2.45, 2.54, 10.55], [-0.2, 4.41, 13.1], [0.1, 1.64, 11.58], [0.41, 1.78, 13.97], [2.05, 0.08, 15.05], [-0.3, 0.91, 16.11], [2.0, 4.27, 16.45], [-0.28, 5.21, 17.55], [-0.28, 2.65, 18.03], [1.97, 3.49, 19.04], [1.97, 0.93, 19.51], [-0.31, 1.76, 20.51], [1.93, 5.21, 20.97], [4.82, 3.31, 2.6], [4.86, 5.89, 3.08], [7.12, 5.06, 4.12], [4.84, 1.62, 4.57], [7.1, 0.78, 5.6], [7.1, 3.34, 6.07], [4.82, 2.5, 7.08], [4.82, 5.07, 7.55], [7.06, 4.22, 8.6], [4.8, 0.79, 9.01], [4.76, 5.89, 10.06], [6.99, 2.62, 10.64], [4.67, 1.61, 11.36], [4.86, 4.36, 12.17], [2.85, 3.28, 13.14], [4.52, 1.67, 13.71], [6.6, 2.72, 14.5], [6.56, 0.08, 15.1], [4.22, 0.95, 16.07], [6.52, 4.35, 16.51], [4.24, 5.21, 17.52], [4.24, 2.66, 18.0], [6.5, 3.49, 19.05], [6.5, 0.92, 19.52], [4.23, 1.76, 20.51], [6.47, 5.22, 20.97], [9.36, 3.31, 2.61], [9.41, 5.9, 3.09], [11.66, 5.06, 4.11], [9.38, 1.62, 4.57], [11.64, 0.76, 5.58], [11.64, 3.34, 6.05], [9.36, 2.51, 7.1], [9.34, 5.08, 7.57], [11.6, 4.22, 8.54], [9.35, 0.77, 9.01], [9.32, 5.87, 10.12], [11.57, 2.44, 10.44], [9.06, 1.52, 11.39], [10.47, 3.34, 12.31], [8.6, 4.43, 13.05], [8.87, 1.76, 13.74], [11.2, 2.6, 14.58], [11.09, 0.04, 15.0], [8.82, 0.91, 16.11], [11.1, 4.35, 16.53], [8.79, 5.21, 17.55], [8.79, 2.64, 18.03], [11.05, 3.49, 19.05], [11.05, 0.91, 19.53], [8.78, 1.76, 20.51], [11.01, 5.22, 20.97], [-0.46, 3.49, 11.48]]}, "run_times": ["search for forms and paths on the learned potential PET-MAD, 3 runs (143 atoms): 40 to 7,605 s each on 16 vCPUs (AMD EPYC, AMD EPYC 9755).", "r²SCAN relaxations of forms, paths and saddles in the DFT code, 61 runs (80 to 143 atoms): 33 to 1,595 s each on 8 vCPUs (AMD EPYC, AMD EPYC 9755, Intel Xeon, Intel Xeon 6975P-C, Intel Xeon Platinum 8259CL).", "search for forms and paths on the learned potential PET-MAD, 27 runs (80 to 143 atoms): 2 to 934 s each on 8 vCPUs (AMD EPYC, AMD EPYC 9755, Intel Xeon).", "r²SCAN relaxations of forms, paths and saddles in the DFT code, 12 runs (143 atoms): 13 to 42 s each on one H100.", "force constants on the learned potential PET-MAD, from which DFT's optimiser starts, 9 runs (143 atoms): 46 to 104 s each on 8 vCPUs (AMD EPYC 9755).", "r²SCAN single point, with a search for lower electronic states, in the DFT code, 15 runs (143 to 432 atoms): 24 to 95 s each on one H100.", "PBEsol stresses of the perfect crystal, for its lattice, in the DFT code (3 atoms): 22 s on 16 vCPUs (AMD EPYC).", "PBEsol single point, with a search for lower electronic states, in the DFT code, 7 runs (143 to 432 atoms): 18 to 34 s each on one H100.", "RPBE stresses of the perfect crystal, for its lattice, in the DFT code (3 atoms): 25 s on 16 vCPUs (AMD EPYC).", "RPBE single point, with a search for lower electronic states, in the DFT code, 7 runs (143 to 432 atoms): 18 to 38 s each on one H100.", "r²SCAN single point, with a search for lower electronic states, in the DFT code (144 atoms): 516 s on 16 vCPUs (Intel Xeon).", "PBEsol single point, with a search for lower electronic states, in the DFT code (144 atoms): 297 s on 16 vCPUs (Intel Xeon).", "RPBE single point, with a search for lower electronic states, in the DFT code (144 atoms): 276 s on 16 vCPUs (Intel Xeon 6975P-C).", "r²SCAN single point, with a search for lower electronic states, in the DFT code, 8 runs (80 to 81 atoms): 251 to 371 s each on 8 vCPUs (AMD EPYC, AMD EPYC 9755, Intel Xeon).", "PBEsol single point, with a search for lower electronic states, in the DFT code, 4 runs (80 to 81 atoms): 129 to 182 s each on 8 vCPUs (AMD EPYC, AMD EPYC 9755).", "RPBE single point, with a search for lower electronic states, in the DFT code, 4 runs (80 to 81 atoms): 112 to 154 s each on 8 vCPUs (AMD EPYC, AMD EPYC 9755).", "r²SCAN relaxation (80 atoms): 115 s on 8 vCPUs (Intel Xeon).", "r²SCAN relaxation (431 atoms): 16 s on one H100."]}